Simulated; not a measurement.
{"material": "I4₁/amd YSi₂(001) on F-43m CdSe(100)", "family": "metals on semiconductors and insulators", "design": {"substrate": "CdSe F-43m", "film": "YSi2", "fit": 1}, "method": "One abrupt interface between two stoichiometric slabs in vacuum, at 0 K, with the film strained to the substrate. Indices are on the axes of each space group's standard setting. Each crystal was relaxed beforehand in r²SCAN+rVV10 in VASP. The learned potential PET-MAD ranked its faces and endings, and with D3 chose the arrangement, and but for magnetic metals and some other magnets set the film's thinning and inner displacements and each slab's far face, which DFT holds as they are. r²SCAN+rVV10 in our DFT code (PAW, 480 eV, dipole correction) relaxed up to 6 Å on each side of the interface, and the same atoms of each slab alone, for up to three pairs of endings. The values are those of the pair with the highest work of separation less the cost of its two cuts, which is the potential's less what the bare slabs gain in DFT. Band edges are those of the unstrained bulk crystals in HSE06, plus any spin–orbit shift from r²SCAN in VASP, lined up by the atoms' potentials in each slab's middle, and followed to the interface along any field there.", "check_against_measurements": {"summary": "The barriers were compared with published measurements on 249 pairs, whatever face was measured and with a pair's two barriers related by its measured gap, and were 0.45 eV off for electrons and 0.53 for holes (root mean square), with the largest misses on wide gaps. Their differences between two substrates under one metal beat predicting none, though for electrons only narrowly without the gaps of over 5 eV, but those between two metals on one substrate didn't: they were 0.44 eV off against 0.38, though 70% of those measured at 0.2 eV or more had the right sign. The works were compared with those of 62 pairs, mostly from liquid drops on ceramics or glass and then raised by 28% (the median by which the solid metals' calculated surface energies exceed their liquids' measured surface tensions), and were 0.76 J/m² too high on average, most of all on nitrides, SiC and diamond, and their differences were worse than predicting none (1.04 against 0.54 J/m²). The dipole is unchecked. Where two metals' barriers were calculated to differ by 0.65 eV or more, the measured difference was typically a third of that, so a ranking of metals is the calculation's, and may not hold in real contacts. The 25 electron barriers that were calculated at 0.6 eV or less, with 1.5 eV or more for holes, were 0.5 eV too low on average. About a fifth of the library was added after this comparison: most of its magnets, ordered alloys and semimetals, every crystal of over 24 atoms, and those with Pr, Nd or a noble gas. Eleven electron barriers with those metals, seven of them Cr's, were then 0.77 eV off, or 0.43 without Cr on BN, which was 2.2 eV too low. Three more were stopped unfinished.", "properties": {"electron barrier": {"bar": "missed, with an error in a change of substrate of 0.63 eV, against a bar of 0.40 and 1.31 for predicting no change", "least_change_taken_as_resolved": "0.65 eV"}, "hole barrier": {"bar": "missed, with an error in a change of substrate of 0.80 eV, against a bar of 0.40 and 1.71 for predicting no change", "least_change_taken_as_resolved": "0.8 eV"}}, "failed": {"a barrier's change between two metals on one substrate": "an error of 0.44 eV, against a bar of 0.40 and 0.38 for predicting no change", "work of separation": "an error in a change of 1.04 J/m², against a bar of 0.45 and 0.54 for predicting no change"}}, "known_limit": "Against measurements of liquid metals on crystals with a gap, this method's works of separation did worse than predicting no change. They are those of ideal, clean faces, and can be many times the measured ones, above all on diamond, SiC and nitrides. Our DFT code often warns that a k-mesh, which is shifted off Γ, lacks the crystal's symmetry. For 107 bulk crystals with that warning, the HSE06 gaps were within 0.1 eV of VASP's. Its effect on the slabs is untested.", "warnings": ["Nothing tests how far the two crystals would react in time, or whether this interface could be grown. Other faces, endings or oxygen contents can give very different values."], "caution": "Some of these results are doubtful; see the notes after them.", "substrate": {"formula": "CdSe", "space_group": "F-43m", "lattice_lengths_A": [6.111, 6.111, 6.111], "face": "(100)", "cells_in_the_ending": 2, "outer_planes_before_relaxing": "Se, Cd₂ at 1.5 Å", "on_the_relaxed_bare_face": "each element's outermost atom lies at a depth of 0.0 Å for Se and 1.9 Å for Cd", "hse06_gap_eV": 1.39, "r2scan_rvv10_gap_without_spin_orbit_coupling_eV": 1.01, "spin_orbit_coupling_included": true, "bare_ionisation_energy_eV": 7.09, "bare_electron_affinity_eV": 5.7}, "film": {"formula": "YSi2", "space_group": "I4_1/amd", "lattice_lengths_A": [3.953, 3.953, 14.593], "face": "(001)", "cells_in_the_ending": 1, "outer_planes_before_relaxing": "Si, Y at 1.2 Å, Si at 2.4 Å", "on_the_relaxed_bare_face": "each element's outermost atom lies at a depth of 0.0 Å for Si and 1.2 Å for Y", "note": "The lattice lengths are the unstrained crystal's, and the bare levels the strained film's.", "bare_work_function_eV": 4.56}, "fit": "5 cells of YSi₂(001) on 4 of CdSe(100), with [120] along [01-1], in 74.7 Å² and 124 atoms; the film is strained by −2.2% and −2.2% in the plane and +3.1% along its normal", "values": {"electron_barrier_eV": 0.15, "hole_barrier_eV": 1.24, "work_of_separation_J_per_m2": 1.09, "shortest_distance_across_A": 2.41, "interface_dipole_eV": -1.29}, "standard_errors": {"electron_barrier_eV": 0.2, "hole_barrier_eV": 0.2, "interface_dipole_eV": 0.2}, "definitions": {"electron_barrier_eV": "The substrate's conduction edge less the Fermi level.", "hole_barrier_eV": "The Fermi level less the substrate's valence edge.", "work_of_separation_J_per_m2": "The energy to part the interface into two relaxed slabs, with the film still strained.", "shortest_distance_across_A": "The shortest distance between an atom of the substrate and one of the film.", "interface_dipole_eV": "How far joining raises the film's levels against the substrate's, from where a common vacuum level puts them.", "standard_errors": "Rough allowances for tied endings, a field in a slab, charge in r²SCAN's bands or a semimetal's gap on the k-mesh. They aren't statistical, and leave out the method's own error."}, "search": ["the learned potential PET-MAD, with D3's dispersion, relaxed 32 placings of 2 pairs of endings, and has a work of separation of 1.01 J/m² for this one", "CdSe(100) is made neutral by a partly filled outer plane, and ends, before relaxing and in 2 cells of its face, in Se, Cd₂ at 1.5 Å", "YSi₂ ends, before relaxing and in one cell of its face, in Si, Y at 1.2 Å, Si at 2.4 Å"], "other_endings": ["in the same DFT with CdSe ending in Cd, Se₂ at 1.5 Å, which ranks 0.26 J/m² behind: electron barrier 0.28 eV, hole barrier 1.11 eV, dipole −0.16 eV and work of separation 0.54 J/m², with a bare ionisation energy of 5.83 eV for CdSe and Si–Cd nearest across (its joined cell's furthest atom, of Y, moved 0.82 Å; less sure, for charge in r²SCAN's own bands and a rearranged bare slab)"], "bonding": "shortest distance across 2.41 Å (Si–Se, the film's atom first); contacts within 1.17 times their covalent radii and 0.7 Å of both atoms' shortest: Si–Se 5.4 per nm² at 2.41–2.42 Å, Si–Cd 8.0 per nm² at 2.63–2.89 Å, Y–Se 5.4 per nm² at 2.99–3.05 Å", "structure": {"cell_A": [[0.0, 8.642, 0.0], [-8.642, 0.0, 0.0], [0.0, 0.0, 51.84]], "symbols": "Se Cd Cd Se Se Cd Cd Se Se Cd Cd Se Se Cd Cd Se Se Cd Cd Se Se Cd Cd Se Se Cd Cd Se Se Cd Cd Se Se Cd Cd Se Se Cd Cd Se Se Cd Cd Se Se Cd Cd Se Se Cd Cd Se Se Cd Cd Se Se Cd Cd Se Se Cd Cd Se Si Y Si Si Y Si Si Y Si Si Y Si Si Y Si Si Y Si Si Y Si Si Y Si Si Y Si Si Y Si Si Y Si Si Y Si Si Y Si Si Y Si Si Y Si Si Y Si Si Y Si Si Y Si Si Y Si Si Y Si", "substrate_atoms": 64, "positions_from_the_learned_potential_A": [[-6.5, 4.31, 6.65], [-2.17, 7.0, 8.54], [-2.16, 1.64, 8.53], [-0.01, 2.16, 9.99], [-0.0, 6.48, 9.98], [-4.3, 4.32, 11.53], [-0.02, 4.33, 11.53], [-6.48, 4.32, 13.05], [-2.16, 4.32, 13.05], [-6.48, 2.16, 14.58], [-2.16, 2.16, 14.58], [-0.0, 2.16, 16.11], [0.0, 6.48, 16.11], [-0.0, 0.0, 17.64], [0.0, 4.32, 17.64], [-6.48, 4.32, 19.16], [-2.16, 4.32, 19.16], [-2.16, 6.48, 20.69], [-2.16, 2.16, 20.69], [0.0, 2.16, 22.22], [0.0, 6.48, 22.22], [-0.0, 0.0, 23.75], [0.0, 4.32, 23.75], [-6.48, 4.32, 25.27], [-2.16, 4.32, 25.27], [-6.45, 2.13, 26.79], [-6.51, 6.51, 26.79], [-0.02, 1.92, 28.3], [-8.64, 6.19, 28.34], [-0.55, 8.34, 29.71], [-7.8, 3.89, 29.85], [-2.17, 4.33, 30.86], [-2.18, 8.63, 6.65], [-6.49, 2.68, 8.54], [-6.48, 5.97, 8.53], [-4.33, 6.48, 9.99], [-4.32, 2.16, 9.98], [-8.62, 0.0, 11.53], [-4.34, 0.01, 11.53], [-2.16, 0.0, 13.05], [-6.48, 8.64, 13.05], [-2.16, 6.48, 14.58], [-6.48, 6.48, 14.58], [-4.32, 6.48, 16.11], [-4.32, 2.16, 16.11], [-4.32, 4.32, 17.64], [-4.32, 0.0, 17.64], [-2.16, 0.0, 19.16], [-6.48, 0.0, 19.16], [-6.48, 2.16, 20.69], [-6.48, 6.48, 20.69], [-4.32, 6.48, 22.22], [-4.32, 2.16, 22.22], [-4.32, 4.32, 23.75], [-4.32, 0.0, 23.75], [-2.16, 0.0, 25.27], [-6.48, 0.0, 25.27], [-2.13, 6.45, 26.78], [-2.18, 2.19, 26.77], [-4.3, 6.72, 28.3], [-4.31, 2.46, 28.33], [-5.16, 4.76, 29.85], [-3.77, 0.31, 29.7], [-6.48, 0.0, 30.82], [-4.76, 5.19, 45.19], [-3.89, 7.78, 44.06], [-4.76, 5.2, 42.88], [-3.03, 6.06, 41.59], [-5.62, 6.92, 40.38], [-3.03, 6.06, 39.24], [-3.9, 7.78, 37.92], [-4.76, 5.2, 36.74], [-3.86, 7.81, 35.54], [-5.63, 6.93, 34.28], [-3.01, 6.06, 33.16], [-0.28, 5.34, 31.93], [-1.3, 6.92, 45.19], [-0.44, 0.87, 44.06], [-1.3, 6.92, 42.88], [-8.21, 7.79, 41.59], [-2.16, 0.01, 40.38], [-8.21, 7.79, 39.24], [-0.44, 0.87, 37.92], [-1.31, 6.92, 36.75], [-0.47, 0.85, 35.53], [-2.17, 0.0, 34.16], [-8.25, 7.82, 33.13], [-5.56, 6.75, 31.97], [-3.03, 1.73, 45.19], [-2.16, 4.33, 44.06], [-3.03, 1.74, 42.88], [-1.3, 2.6, 41.59], [-3.89, 3.47, 40.38], [-1.3, 2.6, 39.24], [-2.17, 4.33, 37.92], [-3.02, 1.73, 36.76], [-2.17, 4.32, 35.54], [-3.89, 3.47, 34.25], [-1.33, 2.58, 33.14], [-7.43, 1.9, 31.96], [-8.22, 3.46, 45.19], [-7.35, 6.06, 44.06], [-8.21, 3.47, 42.88], [-6.48, 4.33, 41.59], [-0.43, 5.2, 40.38], [-6.48, 4.33, 39.24], [-7.35, 6.06, 37.92], [-8.22, 3.46, 36.75], [-7.37, 6.05, 35.55], [-0.45, 5.17, 34.25], [-6.48, 4.32, 33.07], [-4.05, 3.31, 31.93], [-6.49, 0.0, 45.19], [-5.62, 2.6, 44.06], [-6.49, 0.01, 42.88], [-4.75, 0.87, 41.59], [-7.35, 1.74, 40.38], [-4.75, 0.87, 39.24], [-5.62, 2.6, 37.92], [-6.49, 0.01, 36.75], [-5.61, 2.6, 35.55], [-7.35, 1.72, 34.27], [-4.73, 0.83, 33.13], [-2.17, 8.63, 31.76]], "relaxed_positions_A": [[-6.5, 4.31, 6.65], [-2.17, 7.0, 8.54], [-2.16, 1.64, 8.53], [-0.01, 2.16, 9.99], [-0.0, 6.48, 9.98], [-4.3, 4.32, 11.53], [-0.02, 4.33, 11.53], [-6.48, 4.32, 13.05], [-2.16, 4.32, 13.05], [-6.48, 2.16, 14.58], [-2.16, 2.16, 14.58], [0.0, 2.16, 16.11], [0.0, 6.48, 16.11], [0.0, 0.0, 17.64], [0.0, 4.32, 17.64], [-6.48, 4.32, 19.16], [-2.16, 4.32, 19.16], [-2.16, 6.48, 20.69], [-2.16, 2.16, 20.69], [0.0, 2.16, 22.22], [0.0, 6.48, 22.22], [0.0, 0.0, 23.75], [0.0, 4.32, 23.75], [-6.48, 4.32, 25.27], [-2.16, 4.32, 25.27], [-6.46, 2.13, 26.8], [-6.5, 6.51, 26.8], [-0.01, 1.93, 28.32], [-8.64, 6.16, 28.32], [-0.55, 8.31, 29.72], [-7.82, 3.88, 29.91], [-2.16, 4.32, 30.87], [-2.18, 8.63, 6.65], [-6.49, 2.68, 8.54], [-6.48, 5.97, 8.53], [-4.33, 6.48, 9.99], [-4.32, 2.16, 9.98], [-8.62, 0.0, 11.53], [-4.34, 0.01, 11.53], [-2.16, 0.0, 13.05], [-6.48, 8.64, 13.05], [-2.16, 6.48, 14.58], [-6.48, 6.48, 14.58], [-4.32, 6.48, 16.11], [-4.32, 2.16, 16.11], [-4.32, 4.32, 17.64], [-4.32, 0.0, 17.64], [-2.16, 0.0, 19.16], [-6.48, 0.0, 19.16], [-6.48, 2.16, 20.69], [-6.48, 6.48, 20.69], [-4.32, 6.48, 22.22], [-4.32, 2.16, 22.22], [-4.32, 4.32, 23.75], [-4.32, 0.0, 23.75], [-2.16, 0.0, 25.27], [-6.48, 0.0, 25.27], [-2.14, 6.45, 26.8], [-2.18, 2.19, 26.8], [-4.31, 6.71, 28.31], [-4.33, 2.48, 28.32], [-5.14, 4.76, 29.91], [-3.77, 0.33, 29.72], [-6.48, 0.0, 30.79], [-4.76, 5.19, 45.29], [-3.89, 7.78, 44.16], [-4.76, 5.19, 42.99], [-3.02, 6.06, 41.69], [-5.62, 6.92, 40.48], [-3.02, 6.06, 39.34], [-3.89, 7.78, 38.02], [-4.76, 5.18, 36.79], [-3.85, 7.81, 35.55], [-5.62, 6.93, 34.3], [-3.01, 6.05, 33.17], [-0.27, 5.39, 31.92], [-1.3, 6.92, 45.29], [-0.43, 0.87, 44.16], [-1.3, 6.92, 42.99], [-8.21, 7.78, 41.69], [-2.16, 0.01, 40.48], [-8.21, 7.79, 39.34], [-0.44, 0.87, 38.02], [-1.31, 6.92, 36.79], [-0.48, 0.84, 35.55], [-2.16, 0.0, 34.17], [-8.23, 7.82, 33.15], [-5.57, 6.75, 31.97], [-3.03, 1.73, 45.29], [-2.16, 4.33, 44.16], [-3.03, 1.74, 42.99], [-1.3, 2.6, 41.69], [-3.89, 3.47, 40.48], [-1.29, 2.6, 39.34], [-2.17, 4.32, 38.02], [-3.02, 1.73, 36.79], [-2.16, 4.32, 35.53], [-3.9, 3.46, 34.26], [-1.32, 2.6, 33.17], [-7.4, 1.9, 31.97], [-8.21, 3.46, 45.29], [-7.35, 6.05, 44.16], [-8.21, 3.47, 42.99], [-6.48, 4.33, 41.69], [-0.43, 5.19, 40.48], [-6.48, 4.33, 39.34], [-7.35, 6.05, 38.02], [-8.21, 3.47, 36.79], [-7.38, 6.05, 35.56], [-0.43, 5.18, 34.26], [-6.48, 4.32, 33.1], [-4.06, 3.25, 31.92], [-6.49, 0.0, 45.29], [-5.62, 2.6, 44.16], [-6.48, 0.01, 42.99], [-4.75, 0.87, 41.69], [-7.34, 1.74, 40.48], [-4.75, 0.87, 39.34], [-5.62, 2.6, 38.02], [-6.49, 0.0, 36.79], [-5.59, 2.59, 35.56], [-7.35, 1.72, 34.29], [-4.74, 0.82, 33.15], [-2.16, 8.64, 31.77]], "largest_force_eV_per_A": 0.023}, "notes_on_the_results": {"warnings": ["CdSe's bare levels, and so the dipole, are those of its partly filled plane, and may be far from a real surface's. So may the line-up, where the crystals hardly bond.", "The Fermi level has reached r²SCAN's own conduction band, whose carriers hold it back, so the barriers are less sure. The edges are read just behind the relaxed atoms."]}, "run_times": ["structure search with the learned potential PET-MAD and D3 (124 atoms): 174 s on 16 vCPUs (Intel Xeon).", "r²SCAN+rVV10 potentials and edges of a bulk crystal in our DFT code (2 atoms): 6 s on 16 vCPUs (Intel Xeon).", "HSE06 band edges of a bulk crystal in our DFT code (2 atoms): 11 s on 16 vCPUs (Intel Xeon).", "r²SCAN+rVV10 relaxation of a slab in our DFT code, 5 runs (60 to 124 atoms): 63 to 651 s each on 16 vCPUs (AMD EPYC, Intel Xeon).", "r²SCAN+rVV10 single point of a slab in our DFT code, 5 runs (60 to 124 atoms): 34 to 436 s each on 16 vCPUs (AMD EPYC, Intel Xeon)."]}